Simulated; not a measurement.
{"formula": "Mo5Mn5Si6", "space_group": "Amm2", "property": "magnetic ground state among collinear orders", "method": {"name": "r²SCAN", "program": "dft", "known_error": "On metals of V to Ni other than oxides and halides in our tests, it told rightly whether a magnet has a net moment or is an antiferromagnet in 82 of 96, made strong magnets' net moments 14% too large on average, and gave moments to 13 of 22 that have no magnetic order. Its competing phases and elements may have used any of our builds. Put on one zero, their energies agreed within 0.13 meV per atom in nine of ten, but about one magnetic run in fifty ended in another state."}, "notes": ["The moments are spins alone, and a site's is that within a sphere whose radius is about 0.4 of its atom's shortest bond.", "A label such as Mo1 counts that element's sites, in the structure's order.", "The polarisation is averaged over about 0.1 eV.", "Moments that are too large can reverse the polarisation's sign, as they do in iron.", "In our tests r²SCAN made most magnetic metals' net moments too large, a few by over half. A weak moment can be several times too large, and even a large one may not be real."], "caution": "Some of these results are doubtful; see the notes after them.", "structure": {"cell": {"a": 4.862, "b": 12.297, "c": 7.055}, "sites": [["Mo", "2a", 0, 0, 0], ["Mo", "4d", 0, 0.1219, 0.3712], ["Mo", "4e", 0.5, 0.1202, 0.1256], ["Mn", "2b", 0.5, 0, 0.4747], ["Mn", "8f", 0.2501, 0.1671, 0.7485], ["Si", "2a", 0, 0, 0.6483], ["Si", "2b", 0.5, 0, 0.8372], ["Si", "4d", 0, 0.2018, 0.046], ["Si", "4e", 0.5, 0.2001, 0.4513]], "relaxed_in": "r²SCAN", "starting_structure": "a guess, made by putting other elements into another crystal's structure, and relaxing or resizing it with learned potentials"}, "values": {"magnetic_order": "ferromagnetic", "kind_of_order_is_decided_in_this_method": true, "net_moment_μB_per_formula_unit": 13.19, "magnetisation_T": 0.73, "site_moments_μB": {"Mo1": 0.1, "Mo2": 0.07, "Mn1": 3.23, "Mn2": 2.53, "Si1": -0.06, "Si2": -0.08, "Si3": -0.06, "Si4": -0.08}, "spin_polarisation_at_fermi_level_percent": 25, "list_of_orders": [{"order": "parallel spins", "energy_meV_per_magnetic_atom": 0}, {"order": "spins opposed in none of the Mn2–Mn2 pairs at 2.43 Å, all of the Mn1–Mn2 pairs at 3.07 Å and none of the Mn2–Mn2 pairs at 4.07 Å", "energy_meV_per_magnetic_atom": 50}, {"order": "spins opposed in none of the Mn2–Mn2 pairs at 2.43 Å, none of the Mn1–Mn2 pairs at 3.07 Å and all of the Mn2–Mn2 pairs at 4.07 Å", "energy_meV_per_magnetic_atom": 50}, {"order": "spins opposed in all of the Mn2–Mn2 pairs at 2.43 Å, half of the Mn1–Mn2 pairs at 3.07 Å and none of the Mn2–Mn2 pairs at 4.07 Å", "energy_meV_per_magnetic_atom": 308}]}, "ground_state": {"method": "r²SCAN", "program": "dft", "energy_above_hull_meV_per_atom": 3}, "notes_on_the_results": {"notes": ["By their coarse meshes of k-points, the list's energies can be several meV off.", "This is the lowest state found from 16 collinear starts. The list's distances and energies, per Mn, are from rougher runs with fewer k-points, on the structure relaxed from parallel spins. With the two compared states relaxed and with the full k-points, the best other state lies 42 meV per Mn higher. The list leaves out further states, from +76 up."]}}